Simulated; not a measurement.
{"series": "Thermal ALD from NiCp(NO) and SiH3CH3", "what_changes": "the film or its face", "about": "These values are gathered from the members' own records, and the series may have further members that aren't given here. A pair of members is compared in the methods that have both. The methods disagree on it if two put it in opposite orders, each by more than any stated margin, and it's otherwise too close to tell if one is within that margin. Signs are counted likewise. A percentage is null where the mean size is within the margin. Agreement between methods doesn't show that they're right.", "quantities": [{"quantity": "the lowest temperature at which the precursor by itself goes on depositing its metal, or a carbide, nitride, oxide or phosphide of it, in K", "methods_and_checks": ["Our own mean-field simulations of thermal ALD on one face of the film, every 25 °C from 50 to 650 °C, with rate constants from plane-wave DFT: rev-vdW-DF2's structures and vibrations, and each functional's single points. Doses are 10 Pa of the precursor for 2 s and 100 Pa of each co-reactant for 10 s. optB88-vdW is close kin to rev-vdW-DF2, and RPBE has no dispersion, which can give a molecule a false barrier to landing. The model has only the film's own surface and buries free carbon only where a quantity says so, so it can miss the decomposition that ends a real window. It assumes that by-products never return, so that an uphill cycle can run, that a dose of Si or B limits itself, and that just one layer of a compound film can react in a cycle, and mixes freely. It also assumes that H and a co-reactant's own species don't crowd the precursor's, though in DFT's layers they do. Many windows rest on that, so a note gives rev-vdW-DF2's value with shared crowding where it differs. Each cycle has its own list of steps, whose choice can change a carbon-bearing precursor's growth hundreds of times, and decide whether there is any. A full layer can jam, since a step's products need their whole size in it, which can give a false lack of growth. Growth can be very sensitive to those sizes: making one residue 7% smaller cut one cycle's a hundredfold, and giving fragments that differ only in H their own sizes, in place of one, moved some onsets by over 200 K, in several functionals alike. Growth counts as the film's where it's near its composition, the precursor doesn't go on depositing with its residues, and no one foreign solid stays favoured, with over one atom a nm² of its foreign elements on the face, through all the doses (in unlimited growth, the precursor's) of the last cycle, or of most of the last ones where they swing. One usually is after some dose, so a real film may be impure. Growth doesn't count as self-limited where a longer dose of the precursor, or of a co-reactant with Al or Zn, was found to raise the deposit steeply, to several layers. All four functionals put every checked deposition from a halide, a carbonyl or RuO4 too far uphill, by about half of its enthalpy's mean size, so a lack of growth, or etching, may be false even where they agree. This model missed our pass mark against published processes (70% of each outcome right, and temperatures within 50 K, better than guessing their median and 75% in order). So did an earlier version, whose cases guided its changes. It ran at its own doses, on flat faces, and is fitted to no case, but wasn't built blind to any. Growth counted, self-limited or not, at any temperature that the paper tried, unless one foreign solid stayed favoured. The figures are rev-vdW-DF2's. Its new cases are too few for a pass. Of 6 processes that grew the metal, it grew it in 3, but all of those are just old cases with one more dose. In 6 that grew an oxide or a nitride, it grew no metal, but nothing else either. For 7 precursors, its temperatures of decomposition were a mean 219 K from the published ones (42% of the absolute temperature; +162 K with its sign), or 120 K (23%; +40 K) if their carbon can become graphite, against 85 K for guessing their median. Many of the published ones are only upper bounds, and one is disputed. On the old cases, which are no test of the changes, it grew the metal in 19 of the 24 that did (RPBE in 4, and rev-vdW-DF2 in 2 if every adsorbate crowds every other), and wrongly in 3 of the 11 that didn't. It was off by 78 K (16%; +58 K) in 18 lowest reported temperatures of growth, against 47 K for guessing, and by 267 K (50%; +255 K) in 8 of decomposition, or 126 K (24%; +37 K) with graphite, against 86 K. Temperatures outside 50 to 650 °C count as those ends, and without graphite 9 of the 15 precursors didn't decompose below 650 °C. Most of the processes that grew the metal burn the ligands of Ru, Rh or Ir, and none confirms the model's growth from a chloride, or of a silicide or an aluminide. The model also missed our pass mark on published processes for Co, Cu, Ni, Pt, W and four nitrides, with no silicide or aluminide among them. They were listed beforehand, but the model was then changed after runs on closely related cycles, and a few weren't calculated. In rev-vdW-DF2 it grew the metal in 13 of 15 that did (7 if every adsorbate crowds every other, and 4 in RPBE), though two of those were only a Cu precursor's own decomposition. The count stayed at 13 until more of nitrogen's steps were added, which made it 14, but that came after these results had been seen, so the gain is no test. It grew the metal in just 2 of 12 more that had been set aside as poorer tests. It grew a conducting nitride in 2 of 10 that did, and only from 450 °C. Of 28 that gave an oxide, another nitride or nothing, it wrongly grew the conductor in 11 (4 with that crowding), and nothing in 14. With O₂ or O₃ as the only co-reactant, all 12 processes of Co, Cu, Ni and W really gave oxides, but it gave the metal in 7. It was off by a mean 122 K (23% of the absolute temperature; +89 K with its sign) in 11 lowest reported temperatures of growth, most of all on the nitrides, against 79 K for guessing their median. In 11 temperatures of decomposition, many only bounds and none on Cu or Ni, it was off by 264 K (51%; +264 K), or 135 K (26%; +84 K) with graphite, against 66 K. Those figures count as 650 °C the 2 that didn't grow below that, and the 7 that didn't decompose (1 with graphite)."], "members": [{"member": "NiSi(010)", "note": "With shared crowding, 848 K. Any metal from the precursor by itself grows at this compound face's rates, though it would soon cover the face, so such growth may be false. The precursor's carbon has no sink in the model's main runs, so any that stays shuts the face, and limits the growth by assumption. A lack of deposition by the precursor alone, or a window's upper end, is therefore no sign that it's stable. In the other limit, if its carbon can also become graphite with no barrier, which may be too easy, the precursor alone still stops up to 650 °C in rev-vdW-DF2. Other residues, or fragments that don't reach bare C, can still shut the face, so that is no sign of stability either.", "rev-vdW-DF2": 823.0, "r²SCAN+rVV10": 873.0, "optB88-vdW": 823.0, "RPBE": 823.0}, {"member": "NiSi(111)", "note": "No temperature can be given in rev-vdW-DF2, r²SCAN+rVV10, optB88-vdW and RPBE. With shared crowding, 823 K. The precursor's carbon has no sink in the model's main runs, so any that stays shuts the face, and limits the growth by assumption. A lack of deposition by the precursor alone, or a window's upper end, is therefore no sign that it's stable. In the other limit, if its carbon can also become graphite with no barrier, which may be too easy, the precursor alone still stops up to 650 °C in rev-vdW-DF2. Other residues, or fragments that don't reach bare C, can still shut the face, so that is no sign of stability either. Near or below the simulated amounts of N* and O*, DFT's layers rebuild the face or react, so their saturation is unsure, and a real face may go on reacting."}, {"member": "NiSi₂(111)", "note": "No temperature can be given in r²SCAN+rVV10, optB88-vdW and RPBE. Any metal from the precursor by itself grows at this compound face's rates, though it would soon cover the face, so such growth may be false. The precursor's carbon has no sink in the model's main runs, so any that stays shuts the face, and limits the growth by assumption. A lack of deposition by the precursor alone, or a window's upper end, is therefore no sign that it's stable. In the other limit, if its carbon can also become graphite with no barrier, which may be too easy, the precursor alone still stops up to 650 °C in rev-vdW-DF2. Other residues, or fragments that don't reach bare C, can still shut the face, so that is no sign of stability either. Near or below the simulated amounts of N* and O*, DFT's layers rebuild the face or react, so their saturation is unsure, and a real face may go on reacting.", "rev-vdW-DF2": 923.0}, {"member": "δ-Ni₂Si(100)", "note": "No temperature can be given in rev-vdW-DF2, r²SCAN+rVV10, optB88-vdW and RPBE. With shared crowding, 798 K. As the precursor lands, a ligand already lets go of much of its hold on the metal, so its binding includes that, and its first barriers aren't those of the whole molecule. Whether a search finds such a form is partly chance, and can make similar precursors' binding differ by over 2 eV. The precursor's carbon has no sink in the model's main runs, so any that stays shuts the face, and limits the growth by assumption. A lack of deposition by the precursor alone, or a window's upper end, is therefore no sign that it's stable. In the other limit, if its carbon can also become graphite with no barrier, which may be too easy, the precursor alone first goes on depositing at 475 °C in rev-vdW-DF2. Only bare C atoms and chains become graphite, so any other fragments can jam the face, and delay that by over 100 K."}]}, {"quantity": "the lowest temperature at which one dose of the precursor by itself leaves a C atom a nm² in broken ligands, in K", "methods_and_checks": ["Our own mean-field simulations of thermal ALD on one face of the film, every 25 °C from 50 to 650 °C, with rate constants from plane-wave DFT: rev-vdW-DF2's structures and vibrations, and each functional's single points. Doses are 10 Pa of the precursor for 2 s and 100 Pa of each co-reactant for 10 s. optB88-vdW is close kin to rev-vdW-DF2, and RPBE has no dispersion, which can give a molecule a false barrier to landing. The model has only the film's own surface and buries free carbon only where a quantity says so, so it can miss the decomposition that ends a real window. It assumes that by-products never return, so that an uphill cycle can run, that a dose of Si or B limits itself, and that just one layer of a compound film can react in a cycle, and mixes freely. It also assumes that H and a co-reactant's own species don't crowd the precursor's, though in DFT's layers they do. Many windows rest on that, so a note gives rev-vdW-DF2's value with shared crowding where it differs. Each cycle has its own list of steps, whose choice can change a carbon-bearing precursor's growth hundreds of times, and decide whether there is any. A full layer can jam, since a step's products need their whole size in it, which can give a false lack of growth. Growth can be very sensitive to those sizes: making one residue 7% smaller cut one cycle's a hundredfold, and giving fragments that differ only in H their own sizes, in place of one, moved some onsets by over 200 K, in several functionals alike. Growth counts as the film's where it's near its composition, the precursor doesn't go on depositing with its residues, and no one foreign solid stays favoured, with over one atom a nm² of its foreign elements on the face, through all the doses (in unlimited growth, the precursor's) of the last cycle, or of most of the last ones where they swing. One usually is after some dose, so a real film may be impure. Growth doesn't count as self-limited where a longer dose of the precursor, or of a co-reactant with Al or Zn, was found to raise the deposit steeply, to several layers. All four functionals put every checked deposition from a halide, a carbonyl or RuO4 too far uphill, by about half of its enthalpy's mean size, so a lack of growth, or etching, may be false even where they agree. This model missed our pass mark against published processes (70% of each outcome right, and temperatures within 50 K, better than guessing their median and 75% in order). So did an earlier version, whose cases guided its changes. It ran at its own doses, on flat faces, and is fitted to no case, but wasn't built blind to any. Growth counted, self-limited or not, at any temperature that the paper tried, unless one foreign solid stayed favoured. The figures are rev-vdW-DF2's. Its new cases are too few for a pass. Of 6 processes that grew the metal, it grew it in 3, but all of those are just old cases with one more dose. In 6 that grew an oxide or a nitride, it grew no metal, but nothing else either. For 7 precursors, its temperatures of decomposition were a mean 219 K from the published ones (42% of the absolute temperature; +162 K with its sign), or 120 K (23%; +40 K) if their carbon can become graphite, against 85 K for guessing their median. Many of the published ones are only upper bounds, and one is disputed. On the old cases, which are no test of the changes, it grew the metal in 19 of the 24 that did (RPBE in 4, and rev-vdW-DF2 in 2 if every adsorbate crowds every other), and wrongly in 3 of the 11 that didn't. It was off by 78 K (16%; +58 K) in 18 lowest reported temperatures of growth, against 47 K for guessing, and by 267 K (50%; +255 K) in 8 of decomposition, or 126 K (24%; +37 K) with graphite, against 86 K. Temperatures outside 50 to 650 °C count as those ends, and without graphite 9 of the 15 precursors didn't decompose below 650 °C. Most of the processes that grew the metal burn the ligands of Ru, Rh or Ir, and none confirms the model's growth from a chloride, or of a silicide or an aluminide. The model also missed our pass mark on published processes for Co, Cu, Ni, Pt, W and four nitrides, with no silicide or aluminide among them. They were listed beforehand, but the model was then changed after runs on closely related cycles, and a few weren't calculated. In rev-vdW-DF2 it grew the metal in 13 of 15 that did (7 if every adsorbate crowds every other, and 4 in RPBE), though two of those were only a Cu precursor's own decomposition. The count stayed at 13 until more of nitrogen's steps were added, which made it 14, but that came after these results had been seen, so the gain is no test. It grew the metal in just 2 of 12 more that had been set aside as poorer tests. It grew a conducting nitride in 2 of 10 that did, and only from 450 °C. Of 28 that gave an oxide, another nitride or nothing, it wrongly grew the conductor in 11 (4 with that crowding), and nothing in 14. With O₂ or O₃ as the only co-reactant, all 12 processes of Co, Cu, Ni and W really gave oxides, but it gave the metal in 7. It was off by a mean 122 K (23% of the absolute temperature; +89 K with its sign) in 11 lowest reported temperatures of growth, most of all on the nitrides, against 79 K for guessing their median. In 11 temperatures of decomposition, many only bounds and none on Cu or Ni, it was off by 264 K (51%; +264 K), or 135 K (26%; +84 K) with graphite, against 66 K. Those figures count as 650 °C the 2 that didn't grow below that, and the 7 that didn't decompose (1 with graphite)."], "members": [{"member": "NiSi(010)", "note": "Perhaps lower in rev-vdW-DF2, r²SCAN+rVV10, optB88-vdW and RPBE. With shared crowding, 498 K. Any metal from the precursor by itself grows at this compound face's rates, though it would soon cover the face, so such growth may be false. The precursor's carbon has no sink in the model's main runs, so any that stays shuts the face, and limits the growth by assumption. A lack of deposition by the precursor alone, or a window's upper end, is therefore no sign that it's stable. In the other limit, if its carbon can also become graphite with no barrier, which may be too easy, the precursor alone still stops up to 650 °C in rev-vdW-DF2. Other residues, or fragments that don't reach bare C, can still shut the face, so that is no sign of stability either.", "rev-vdW-DF2": 323.0, "r²SCAN+rVV10": 323.0, "optB88-vdW": 323.0, "RPBE": 323.0}, {"member": "NiSi(111)", "note": "With shared crowding, 548 K. The precursor's carbon has no sink in the model's main runs, so any that stays shuts the face, and limits the growth by assumption. A lack of deposition by the precursor alone, or a window's upper end, is therefore no sign that it's stable. In the other limit, if its carbon can also become graphite with no barrier, which may be too easy, the precursor alone still stops up to 650 °C in rev-vdW-DF2. Other residues, or fragments that don't reach bare C, can still shut the face, so that is no sign of stability either. Near or below the simulated amounts of N* and O*, DFT's layers rebuild the face or react, so their saturation is unsure, and a real face may go on reacting.", "rev-vdW-DF2": 373.0, "r²SCAN+rVV10": 373.0, "optB88-vdW": 373.0, "RPBE": 448.0}, {"member": "NiSi₂(111)", "note": "Perhaps lower in rev-vdW-DF2, r²SCAN+rVV10 and optB88-vdW. With shared crowding, 498 K. Any metal from the precursor by itself grows at this compound face's rates, though it would soon cover the face, so such growth may be false. The precursor's carbon has no sink in the model's main runs, so any that stays shuts the face, and limits the growth by assumption. A lack of deposition by the precursor alone, or a window's upper end, is therefore no sign that it's stable. In the other limit, if its carbon can also become graphite with no barrier, which may be too easy, the precursor alone still stops up to 650 °C in rev-vdW-DF2. Other residues, or fragments that don't reach bare C, can still shut the face, so that is no sign of stability either. Near or below the simulated amounts of N* and O*, DFT's layers rebuild the face or react, so their saturation is unsure, and a real face may go on reacting.", "rev-vdW-DF2": 323.0, "r²SCAN+rVV10": 323.0, "optB88-vdW": 323.0, "RPBE": 548.0}, {"member": "δ-Ni₂Si(100)", "note": "With shared crowding, 473 K. As the precursor lands, a ligand already lets go of much of its hold on the metal, so its binding includes that, and its first barriers aren't those of the whole molecule. Whether a search finds such a form is partly chance, and can make similar precursors' binding differ by over 2 eV. The precursor's carbon has no sink in the model's main runs, so any that stays shuts the face, and limits the growth by assumption. A lack of deposition by the precursor alone, or a window's upper end, is therefore no sign that it's stable. In the other limit, if its carbon can also become graphite with no barrier, which may be too easy, the precursor alone first goes on depositing at 475 °C in rev-vdW-DF2. Only bare C atoms and chains become graphite, so any other fragments can jam the face, and delay that by over 100 K.", "rev-vdW-DF2": 398.0, "r²SCAN+rVV10": 423.0, "optB88-vdW": 373.0, "RPBE": 373.0}], "agreement": {"margin": 25.0, "all methods but RPBE": {"on_each_member's_sign": {"agree": 4, "disagree": 0}, "on_each_pair's_order": {"agree": 4, "disagree": 0, "too_close_to_tell": 2}}, "all methods": {"on_each_member's_sign": {"agree": 4, "disagree": 0}, "on_each_pair's_order": {"agree": 2, "disagree": 3, "too_close_to_tell": 1}}, "r²SCAN+rVV10 against rev-vdW-DF2": {"on_each_member's_sign": {"agree": 4, "disagree": 0}, "on_each_pair's_order": {"agree": 4, "disagree": 0, "too_close_to_tell": 2}, "mean_difference": 6.25, "mean_absolute_difference_as_percent_of_the_mean_size": 1.8, "mean_absolute_difference_in_changes_between_members_as_percent_of_their_mean_size": 27.3}, "optB88-vdW against rev-vdW-DF2": {"on_each_member's_sign": {"agree": 4, "disagree": 0}, "on_each_pair's_order": {"agree": 4, "disagree": 0, "too_close_to_tell": 2}, "mean_difference": -6.25, "mean_absolute_difference_as_percent_of_the_mean_size": 1.8, "mean_absolute_difference_in_changes_between_members_as_percent_of_their_mean_size": 27.3}, "RPBE against rev-vdW-DF2": {"on_each_member's_sign": {"agree": 4, "disagree": 0}, "on_each_pair's_order": {"agree": 2, "disagree": 2, "too_close_to_tell": 2}, "mean_difference": 68.8, "mean_absolute_difference_as_percent_of_the_mean_size": 22.9, "mean_absolute_difference_in_changes_between_members_as_percent_of_their_mean_size": 300.0}}}, {"quantity": "the lowest temperature at which the precursor by itself goes on depositing if its carbon can also become graphite with no barrier, in K", "methods_and_checks": ["Our own mean-field simulations of thermal ALD on one face of the film, every 25 °C from 50 to 650 °C, with rate constants from plane-wave DFT: rev-vdW-DF2's structures and vibrations, and each functional's single points. Doses are 10 Pa of the precursor for 2 s and 100 Pa of each co-reactant for 10 s. optB88-vdW is close kin to rev-vdW-DF2, and RPBE has no dispersion, which can give a molecule a false barrier to landing. The model has only the film's own surface and buries free carbon only where a quantity says so, so it can miss the decomposition that ends a real window. It assumes that by-products never return, so that an uphill cycle can run, that a dose of Si or B limits itself, and that just one layer of a compound film can react in a cycle, and mixes freely. It also assumes that H and a co-reactant's own species don't crowd the precursor's, though in DFT's layers they do. Many windows rest on that, so a note gives rev-vdW-DF2's value with shared crowding where it differs. Each cycle has its own list of steps, whose choice can change a carbon-bearing precursor's growth hundreds of times, and decide whether there is any. A full layer can jam, since a step's products need their whole size in it, which can give a false lack of growth. Growth can be very sensitive to those sizes: making one residue 7% smaller cut one cycle's a hundredfold, and giving fragments that differ only in H their own sizes, in place of one, moved some onsets by over 200 K, in several functionals alike. Growth counts as the film's where it's near its composition, the precursor doesn't go on depositing with its residues, and no one foreign solid stays favoured, with over one atom a nm² of its foreign elements on the face, through all the doses (in unlimited growth, the precursor's) of the last cycle, or of most of the last ones where they swing. One usually is after some dose, so a real film may be impure. Growth doesn't count as self-limited where a longer dose of the precursor, or of a co-reactant with Al or Zn, was found to raise the deposit steeply, to several layers. All four functionals put every checked deposition from a halide, a carbonyl or RuO4 too far uphill, by about half of its enthalpy's mean size, so a lack of growth, or etching, may be false even where they agree. This model missed our pass mark against published processes (70% of each outcome right, and temperatures within 50 K, better than guessing their median and 75% in order). So did an earlier version, whose cases guided its changes. It ran at its own doses, on flat faces, and is fitted to no case, but wasn't built blind to any. Growth counted, self-limited or not, at any temperature that the paper tried, unless one foreign solid stayed favoured. The figures are rev-vdW-DF2's. Its new cases are too few for a pass. Of 6 processes that grew the metal, it grew it in 3, but all of those are just old cases with one more dose. In 6 that grew an oxide or a nitride, it grew no metal, but nothing else either. For 7 precursors, its temperatures of decomposition were a mean 219 K from the published ones (42% of the absolute temperature; +162 K with its sign), or 120 K (23%; +40 K) if their carbon can become graphite, against 85 K for guessing their median. Many of the published ones are only upper bounds, and one is disputed. On the old cases, which are no test of the changes, it grew the metal in 19 of the 24 that did (RPBE in 4, and rev-vdW-DF2 in 2 if every adsorbate crowds every other), and wrongly in 3 of the 11 that didn't. It was off by 78 K (16%; +58 K) in 18 lowest reported temperatures of growth, against 47 K for guessing, and by 267 K (50%; +255 K) in 8 of decomposition, or 126 K (24%; +37 K) with graphite, against 86 K. Temperatures outside 50 to 650 °C count as those ends, and without graphite 9 of the 15 precursors didn't decompose below 650 °C. Most of the processes that grew the metal burn the ligands of Ru, Rh or Ir, and none confirms the model's growth from a chloride, or of a silicide or an aluminide. The model also missed our pass mark on published processes for Co, Cu, Ni, Pt, W and four nitrides, with no silicide or aluminide among them. They were listed beforehand, but the model was then changed after runs on closely related cycles, and a few weren't calculated. In rev-vdW-DF2 it grew the metal in 13 of 15 that did (7 if every adsorbate crowds every other, and 4 in RPBE), though two of those were only a Cu precursor's own decomposition. The count stayed at 13 until more of nitrogen's steps were added, which made it 14, but that came after these results had been seen, so the gain is no test. It grew the metal in just 2 of 12 more that had been set aside as poorer tests. It grew a conducting nitride in 2 of 10 that did, and only from 450 °C. Of 28 that gave an oxide, another nitride or nothing, it wrongly grew the conductor in 11 (4 with that crowding), and nothing in 14. With O₂ or O₃ as the only co-reactant, all 12 processes of Co, Cu, Ni and W really gave oxides, but it gave the metal in 7. It was off by a mean 122 K (23% of the absolute temperature; +89 K with its sign) in 11 lowest reported temperatures of growth, most of all on the nitrides, against 79 K for guessing their median. In 11 temperatures of decomposition, many only bounds and none on Cu or Ni, it was off by 264 K (51%; +264 K), or 135 K (26%; +84 K) with graphite, against 66 K. Those figures count as 650 °C the 2 that didn't grow below that, and the 7 that didn't decompose (1 with graphite)."], "members": [{"member": "NiSi(010)", "note": "No temperature can be given in rev-vdW-DF2, r²SCAN+rVV10, optB88-vdW and RPBE. Any metal from the precursor by itself grows at this compound face's rates, though it would soon cover the face, so such growth may be false. The precursor's carbon has no sink in the model's main runs, so any that stays shuts the face, and limits the growth by assumption. A lack of deposition by the precursor alone, or a window's upper end, is therefore no sign that it's stable. In the other limit, if its carbon can also become graphite with no barrier, which may be too easy, the precursor alone still stops up to 650 °C in rev-vdW-DF2. Other residues, or fragments that don't reach bare C, can still shut the face, so that is no sign of stability either."}, {"member": "NiSi(111)", "note": "No temperature can be given in rev-vdW-DF2, r²SCAN+rVV10, optB88-vdW and RPBE. With shared crowding, 798 K. The precursor's carbon has no sink in the model's main runs, so any that stays shuts the face, and limits the growth by assumption. A lack of deposition by the precursor alone, or a window's upper end, is therefore no sign that it's stable. In the other limit, if its carbon can also become graphite with no barrier, which may be too easy, the precursor alone still stops up to 650 °C in rev-vdW-DF2. Other residues, or fragments that don't reach bare C, can still shut the face, so that is no sign of stability either. Near or below the simulated amounts of N* and O*, DFT's layers rebuild the face or react, so their saturation is unsure, and a real face may go on reacting."}, {"member": "NiSi₂(111)", "note": "No temperature can be given in rev-vdW-DF2, optB88-vdW and RPBE. With shared crowding, 898 K. Any metal from the precursor by itself grows at this compound face's rates, though it would soon cover the face, so such growth may be false. The precursor's carbon has no sink in the model's main runs, so any that stays shuts the face, and limits the growth by assumption. A lack of deposition by the precursor alone, or a window's upper end, is therefore no sign that it's stable. In the other limit, if its carbon can also become graphite with no barrier, which may be too easy, the precursor alone still stops up to 650 °C in rev-vdW-DF2. Other residues, or fragments that don't reach bare C, can still shut the face, so that is no sign of stability either. Near or below the simulated amounts of N* and O*, DFT's layers rebuild the face or react, so their saturation is unsure, and a real face may go on reacting.", "r²SCAN+rVV10": 923.0}, {"member": "δ-Ni₂Si(100)", "note": "With shared crowding, 723 K. As the precursor lands, a ligand already lets go of much of its hold on the metal, so its binding includes that, and its first barriers aren't those of the whole molecule. Whether a search finds such a form is partly chance, and can make similar precursors' binding differ by over 2 eV. The precursor's carbon has no sink in the model's main runs, so any that stays shuts the face, and limits the growth by assumption. A lack of deposition by the precursor alone, or a window's upper end, is therefore no sign that it's stable. In the other limit, if its carbon can also become graphite with no barrier, which may be too easy, the precursor alone first goes on depositing at 475 °C in rev-vdW-DF2. Only bare C atoms and chains become graphite, so any other fragments can jam the face, and delay that by over 100 K.", "rev-vdW-DF2": 748.0, "r²SCAN+rVV10": 748.0, "optB88-vdW": 748.0, "RPBE": 698.0}]}, {"quantity": "the width of the film's window of self-limited growth up to 400 °C, in K (25 for each temperature in it)", "methods_and_checks": ["Our own mean-field simulations of thermal ALD on one face of the film, every 25 °C from 50 to 650 °C, with rate constants from plane-wave DFT: rev-vdW-DF2's structures and vibrations, and each functional's single points. Doses are 10 Pa of the precursor for 2 s and 100 Pa of each co-reactant for 10 s. optB88-vdW is close kin to rev-vdW-DF2, and RPBE has no dispersion, which can give a molecule a false barrier to landing. The model has only the film's own surface and buries free carbon only where a quantity says so, so it can miss the decomposition that ends a real window. It assumes that by-products never return, so that an uphill cycle can run, that a dose of Si or B limits itself, and that just one layer of a compound film can react in a cycle, and mixes freely. It also assumes that H and a co-reactant's own species don't crowd the precursor's, though in DFT's layers they do. Many windows rest on that, so a note gives rev-vdW-DF2's value with shared crowding where it differs. Each cycle has its own list of steps, whose choice can change a carbon-bearing precursor's growth hundreds of times, and decide whether there is any. A full layer can jam, since a step's products need their whole size in it, which can give a false lack of growth. Growth can be very sensitive to those sizes: making one residue 7% smaller cut one cycle's a hundredfold, and giving fragments that differ only in H their own sizes, in place of one, moved some onsets by over 200 K, in several functionals alike. Growth counts as the film's where it's near its composition, the precursor doesn't go on depositing with its residues, and no one foreign solid stays favoured, with over one atom a nm² of its foreign elements on the face, through all the doses (in unlimited growth, the precursor's) of the last cycle, or of most of the last ones where they swing. One usually is after some dose, so a real film may be impure. Growth doesn't count as self-limited where a longer dose of the precursor, or of a co-reactant with Al or Zn, was found to raise the deposit steeply, to several layers. All four functionals put every checked deposition from a halide, a carbonyl or RuO4 too far uphill, by about half of its enthalpy's mean size, so a lack of growth, or etching, may be false even where they agree. This model missed our pass mark against published processes (70% of each outcome right, and temperatures within 50 K, better than guessing their median and 75% in order). So did an earlier version, whose cases guided its changes. It ran at its own doses, on flat faces, and is fitted to no case, but wasn't built blind to any. Growth counted, self-limited or not, at any temperature that the paper tried, unless one foreign solid stayed favoured. The figures are rev-vdW-DF2's. Its new cases are too few for a pass. Of 6 processes that grew the metal, it grew it in 3, but all of those are just old cases with one more dose. In 6 that grew an oxide or a nitride, it grew no metal, but nothing else either. For 7 precursors, its temperatures of decomposition were a mean 219 K from the published ones (42% of the absolute temperature; +162 K with its sign), or 120 K (23%; +40 K) if their carbon can become graphite, against 85 K for guessing their median. Many of the published ones are only upper bounds, and one is disputed. On the old cases, which are no test of the changes, it grew the metal in 19 of the 24 that did (RPBE in 4, and rev-vdW-DF2 in 2 if every adsorbate crowds every other), and wrongly in 3 of the 11 that didn't. It was off by 78 K (16%; +58 K) in 18 lowest reported temperatures of growth, against 47 K for guessing, and by 267 K (50%; +255 K) in 8 of decomposition, or 126 K (24%; +37 K) with graphite, against 86 K. Temperatures outside 50 to 650 °C count as those ends, and without graphite 9 of the 15 precursors didn't decompose below 650 °C. Most of the processes that grew the metal burn the ligands of Ru, Rh or Ir, and none confirms the model's growth from a chloride, or of a silicide or an aluminide. The model also missed our pass mark on published processes for Co, Cu, Ni, Pt, W and four nitrides, with no silicide or aluminide among them. They were listed beforehand, but the model was then changed after runs on closely related cycles, and a few weren't calculated. In rev-vdW-DF2 it grew the metal in 13 of 15 that did (7 if every adsorbate crowds every other, and 4 in RPBE), though two of those were only a Cu precursor's own decomposition. The count stayed at 13 until more of nitrogen's steps were added, which made it 14, but that came after these results had been seen, so the gain is no test. It grew the metal in just 2 of 12 more that had been set aside as poorer tests. It grew a conducting nitride in 2 of 10 that did, and only from 450 °C. Of 28 that gave an oxide, another nitride or nothing, it wrongly grew the conductor in 11 (4 with that crowding), and nothing in 14. With O₂ or O₃ as the only co-reactant, all 12 processes of Co, Cu, Ni and W really gave oxides, but it gave the metal in 7. It was off by a mean 122 K (23% of the absolute temperature; +89 K with its sign) in 11 lowest reported temperatures of growth, most of all on the nitrides, against 79 K for guessing their median. In 11 temperatures of decomposition, many only bounds and none on Cu or Ni, it was off by 264 K (51%; +264 K), or 135 K (26%; +84 K) with graphite, against 66 K. Those figures count as 650 °C the 2 that didn't grow below that, and the 7 that didn't decompose (1 with graphite)."], "members": [{"member": "NiSi(010)", "note": "Any metal from the precursor by itself grows at this compound face's rates, though it would soon cover the face, so such growth may be false. The precursor's carbon has no sink in the model's main runs, so any that stays shuts the face, and limits the growth by assumption. A lack of deposition by the precursor alone, or a window's upper end, is therefore no sign that it's stable. In the other limit, if its carbon can also become graphite with no barrier, which may be too easy, the precursor alone still stops up to 650 °C in rev-vdW-DF2. Other residues, or fragments that don't reach bare C, can still shut the face, so that is no sign of stability either.", "rev-vdW-DF2": 0.0, "r²SCAN+rVV10": 0.0, "optB88-vdW": 0.0, "RPBE": 0.0}, {"member": "NiSi(111)", "note": "The precursor's carbon has no sink in the model's main runs, so any that stays shuts the face, and limits the growth by assumption. A lack of deposition by the precursor alone, or a window's upper end, is therefore no sign that it's stable. In the other limit, if its carbon can also become graphite with no barrier, which may be too easy, the precursor alone still stops up to 650 °C in rev-vdW-DF2. Other residues, or fragments that don't reach bare C, can still shut the face, so that is no sign of stability either. Near or below the simulated amounts of N* and O*, DFT's layers rebuild the face or react, so their saturation is unsure, and a real face may go on reacting.", "rev-vdW-DF2": 0.0, "r²SCAN+rVV10": 0.0, "optB88-vdW": 0.0, "RPBE": 0.0}, {"member": "NiSi₂(111)", "note": "Any metal from the precursor by itself grows at this compound face's rates, though it would soon cover the face, so such growth may be false. The precursor's carbon has no sink in the model's main runs, so any that stays shuts the face, and limits the growth by assumption. A lack of deposition by the precursor alone, or a window's upper end, is therefore no sign that it's stable. In the other limit, if its carbon can also become graphite with no barrier, which may be too easy, the precursor alone still stops up to 650 °C in rev-vdW-DF2. Other residues, or fragments that don't reach bare C, can still shut the face, so that is no sign of stability either. Near or below the simulated amounts of N* and O*, DFT's layers rebuild the face or react, so their saturation is unsure, and a real face may go on reacting.", "rev-vdW-DF2": 0.0, "r²SCAN+rVV10": 0.0, "optB88-vdW": 0.0, "RPBE": 0.0}, {"member": "δ-Ni₂Si(100)", "note": "As the precursor lands, a ligand already lets go of much of its hold on the metal, so its binding includes that, and its first barriers aren't those of the whole molecule. Whether a search finds such a form is partly chance, and can make similar precursors' binding differ by over 2 eV. The precursor's carbon has no sink in the model's main runs, so any that stays shuts the face, and limits the growth by assumption. A lack of deposition by the precursor alone, or a window's upper end, is therefore no sign that it's stable. In the other limit, if its carbon can also become graphite with no barrier, which may be too easy, the precursor alone first goes on depositing at 475 °C in rev-vdW-DF2. Only bare C atoms and chains become graphite, so any other fragments can jam the face, and delay that by over 100 K. Near or below the simulated amounts of Si*, DFT's layers rebuild the face or react, so their saturation is unsure, and a real face may go on reacting.", "rev-vdW-DF2": 0.0, "r²SCAN+rVV10": 0.0, "optB88-vdW": 0.0, "RPBE": 0.0}], "agreement": {"margin": 25.0, "all methods but RPBE": {"on_each_member's_sign": {"agree": 0, "disagree": 0, "too_close_to_tell": 4}, "on_each_pair's_order": {"agree": 0, "disagree": 0, "too_close_to_tell": 6}}, "all methods": {"on_each_member's_sign": {"agree": 0, "disagree": 0, "too_close_to_tell": 4}, "on_each_pair's_order": {"agree": 0, "disagree": 0, "too_close_to_tell": 6}}, "r²SCAN+rVV10 against rev-vdW-DF2": {"on_each_member's_sign": {"agree": 0, "disagree": 0, "too_close_to_tell": 4}, "on_each_pair's_order": {"agree": 0, "disagree": 0, "too_close_to_tell": 6}, "mean_difference": 0.0, "mean_absolute_difference_as_percent_of_the_mean_size": null, "mean_absolute_difference_in_changes_between_members_as_percent_of_their_mean_size": null}, "optB88-vdW against rev-vdW-DF2": {"on_each_member's_sign": {"agree": 0, "disagree": 0, "too_close_to_tell": 4}, "on_each_pair's_order": {"agree": 0, "disagree": 0, "too_close_to_tell": 6}, "mean_difference": 0.0, "mean_absolute_difference_as_percent_of_the_mean_size": null, "mean_absolute_difference_in_changes_between_members_as_percent_of_their_mean_size": null}, "RPBE against rev-vdW-DF2": {"on_each_member's_sign": {"agree": 0, "disagree": 0, "too_close_to_tell": 4}, "on_each_pair's_order": {"agree": 0, "disagree": 0, "too_close_to_tell": 6}, "mean_difference": 0.0, "mean_absolute_difference_as_percent_of_the_mean_size": null, "mean_absolute_difference_in_changes_between_members_as_percent_of_their_mean_size": null}}}]}